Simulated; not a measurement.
{"series": "N replaced by O (1/2 for each (1×1) cell), on bare (100) faces of the class: metallic nitride", "what_changes": "the material, and with it the slab's cell and thickness", "about": "These values are gathered from the members' own records, and the series may have further members that aren't given here. A pair of members is compared in the methods that have both. The methods disagree on it if two put it in opposite orders, each by more than any stated margin, and it's otherwise too close to tell if one is within that margin. Signs are counted likewise. A percentage is null where the mean size is within the margin. Agreement between methods doesn't show that they're right.", "quantities": [{"quantity": "the mean energy of N(surface) + H₂O(g) + 1/2 H₂(g) → O(surface) + NH₃(g), in eV", "methods_and_checks": [{"for": ["bare HfN(100), at 4.9 per nm²", "bare NbN(100), at 5.2 per nm²", "bare TiN(100), at 5.6 per nm²", "bare VN(100), at 6.0 per nm²", "bare ZrN(100), at 4.8 per nm²"], "about": "r²SCAN+rVV10, on the lowest structures that a search on learned potentials and DFT's relaxations found. A mean or a change counts from the starting surface. RPBE and rev-vdW-DF2 are single points on the r²SCAN+rVV10 structures and lattice, and of those only rev-vdW-DF2 has dispersion. The cell keeps the untreated lattice, so a modified layer can be strained. Energies have no zero-point, thermal or spin–orbit terms, and none is a barrier. These values haven't been checked against measurements."}, {"for": ["bare cubic TaN(100), at 5.2 per nm²"], "about": "r²SCAN+rVV10, on the lowest structures that a search on learned potentials and DFT's relaxations found. A mean or a change counts from the starting surface. RPBE and rev-vdW-DF2 are single points on the r²SCAN+rVV10 structures and lattice, and of those only rev-vdW-DF2 has dispersion. The cell keeps the untreated lattice, so a modified layer can be strained. Energies have no zero-point, thermal or spin–orbit terms, and none is a barrier. These values haven't been checked against measurements. "}], "members": [{"member": "bare HfN(100), at 4.9 per nm²", "note": "The added atoms lie on the surface, and break none of its back bonds. Its own record lists a doubt.", "r²SCAN+rVV10": -0.08, "RPBE": -0.09, "rev-vdW-DF2": 0.06}, {"member": "bare NbN(100), at 5.2 per nm²", "note": "Back bonds broken in the cell, besides those of the atoms that were exchanged: 0. Added atoms that lie beneath a neighbour: 0. Added atoms that lie within the surface, under atoms that they aren't bonded to: 2. Its own record lists a doubt.", "r²SCAN+rVV10": -0.48, "RPBE": -0.52, "rev-vdW-DF2": -0.21}, {"member": "bare TiN(100), at 5.6 per nm²", "note": "The added atoms lie on the surface, and break none of its back bonds.", "r²SCAN+rVV10": -0.44, "RPBE": -0.39, "rev-vdW-DF2": -0.43}, {"member": "bare VN(100), at 6.0 per nm²", "note": "The added atoms lie on the surface, and break none of its back bonds. Its own record lists a doubt.", "r²SCAN+rVV10": -0.65, "RPBE": -0.28, "rev-vdW-DF2": -0.3}, {"member": "bare ZrN(100), at 4.8 per nm²", "note": "The added atoms lie on the surface, and break none of its back bonds.", "r²SCAN+rVV10": -0.29, "RPBE": -0.2, "rev-vdW-DF2": -0.27}, {"member": "bare cubic TaN(100), at 5.2 per nm²", "note": "Back bonds broken in the cell, besides those of the atoms that were exchanged: 4. Added atoms that lie beneath a neighbour: 0. Its own record lists a doubt.", "r²SCAN+rVV10": -1.4, "RPBE": -1.76, "rev-vdW-DF2": -1.14}], "agreement": {"margin": 0.03, "all methods": {"on_each_member's_sign": {"agree": 5, "disagree": 1}, "on_each_pair's_order": {"agree": 10, "disagree": 4, "too_close_to_tell": 1}}, "RPBE against r²SCAN+rVV10": {"on_each_member's_sign": {"agree": 6, "disagree": 0}, "on_each_pair's_order": {"agree": 13, "disagree": 2}, "mean_difference": 0.0167, "mean_absolute_difference_as_percent_of_the_mean_size": 27.5, "mean_absolute_difference_in_changes_between_members_as_percent_of_their_mean_size": 53.1}, "rev-vdW-DF2 against r²SCAN+rVV10": {"on_each_member's_sign": {"agree": 5, "disagree": 1}, "on_each_pair's_order": {"agree": 11, "disagree": 3, "too_close_to_tell": 1}, "mean_difference": 0.175, "mean_absolute_difference_as_percent_of_the_mean_size": 31.4, "mean_absolute_difference_in_changes_between_members_as_percent_of_their_mean_size": 33.3}}}, {"quantity": "the change of the work function, in eV", "methods_and_checks": [{"for": ["bare HfN(100), at 4.9 per nm²", "bare TiN(100), at 5.6 per nm²", "bare VN(100), at 6.0 per nm²", "bare ZrN(100), at 4.8 per nm²"], "about": "r²SCAN+rVV10, on the lowest structures that a search on learned potentials and DFT's relaxations found. A mean or a change counts from the starting surface. RPBE and rev-vdW-DF2 are single points on the r²SCAN+rVV10 structures and lattice, and of those only rev-vdW-DF2 has dispersion. The cell keeps the untreated lattice, so a modified layer can be strained. Energies have no zero-point, thermal or spin–orbit terms, and none is a barrier. These values haven't been checked against measurements."}, {"for": ["bare NbN(100), at 5.2 per nm²"], "about": "r²SCAN+rVV10, on the lowest structures that a search on learned potentials and DFT's relaxations found. A mean or a change counts from the starting surface. RPBE and rev-vdW-DF2 are single points on the r²SCAN+rVV10 structures and lattice, and of those only rev-vdW-DF2 has dispersion. The cell keeps the untreated lattice, so a modified layer can be strained. Energies have no zero-point, thermal or spin–orbit terms, and none is a barrier. These values haven't been checked against measurements. A rebuilt layer's shift of levels depends on the structure that its search ended in, which all the methods share. In 76 such layers a second search moved it by a mean 22% (0.24 eV) in r²SCAN+rVV10, and by up to 2 eV, with a change of sign. It moved 78 plain overlayers' shifts by a mean 4%, and seven of those by 0.05 to 0.5 eV."}, {"for": ["bare cubic TaN(100), at 5.2 per nm²"], "about": "r²SCAN+rVV10, on the lowest structures that a search on learned potentials and DFT's relaxations found. A mean or a change counts from the starting surface. RPBE and rev-vdW-DF2 are single points on the r²SCAN+rVV10 structures and lattice, and of those only rev-vdW-DF2 has dispersion. The cell keeps the untreated lattice, so a modified layer can be strained. Energies have no zero-point, thermal or spin–orbit terms, and none is a barrier. These values haven't been checked against measurements. A rebuilt layer's shift of levels depends on the structure that its search ended in, which all the methods share. In 76 such layers a second search moved it by a mean 22% (0.24 eV) in r²SCAN+rVV10, and by up to 2 eV, with a change of sign. It moved 78 plain overlayers' shifts by a mean 4%, and seven of those by 0.05 to 0.5 eV."}], "members": [{"member": "bare HfN(100), at 4.9 per nm²", "note": "Its own record lists a doubt.", "r²SCAN+rVV10": 0.77, "RPBE": 0.81, "rev-vdW-DF2": 0.73}, {"member": "bare NbN(100), at 5.2 per nm²", "note": "Its own record lists a doubt.", "r²SCAN+rVV10": 1.36, "RPBE": 1.35, "rev-vdW-DF2": 1.24}, {"member": "bare TiN(100), at 5.6 per nm²", "r²SCAN+rVV10": -0.36, "RPBE": -0.36, "rev-vdW-DF2": -0.3}, {"member": "bare VN(100), at 6.0 per nm²", "note": "Its own record lists a doubt.", "r²SCAN+rVV10": -0.48, "RPBE": -0.4, "rev-vdW-DF2": -0.37}, {"member": "bare ZrN(100), at 4.8 per nm²", "r²SCAN+rVV10": 0.38, "RPBE": 0.14, "rev-vdW-DF2": 0.18}, {"member": "bare cubic TaN(100), at 5.2 per nm²", "note": "Its own record lists a doubt.", "r²SCAN+rVV10": 3.2, "RPBE": 3.15, "rev-vdW-DF2": 2.95}], "agreement": {"margin": 0.03, "all methods": {"on_each_member's_sign": {"agree": 6, "disagree": 0}, "on_each_pair's_order": {"agree": 15, "disagree": 0}}, "RPBE against r²SCAN+rVV10": {"on_each_member's_sign": {"agree": 6, "disagree": 0}, "on_each_pair's_order": {"agree": 15, "disagree": 0}, "mean_difference": -0.03, "mean_absolute_difference_as_percent_of_the_mean_size": 6.4, "mean_absolute_difference_in_changes_between_members_as_percent_of_their_mean_size": 7.8}, "rev-vdW-DF2 against r²SCAN+rVV10": {"on_each_member's_sign": {"agree": 6, "disagree": 0}, "on_each_pair's_order": {"agree": 15, "disagree": 0}, "mean_difference": -0.0733, "mean_absolute_difference_as_percent_of_the_mean_size": 11.9, "mean_absolute_difference_in_changes_between_members_as_percent_of_their_mean_size": 11.1}}}]}